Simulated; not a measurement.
{"reaction": "NbI5 + AlH(CH3)2 → NbHI4 + Al(CH3)2I", "what": "Exchange of ligands in the gas: I on Nb changes places with H on the Al of AlH(CH3)2.", "about": "One reaction of two uncharged molecules in the gas. The first is a precursor for atomic layer or chemical vapour deposition, a fragment of one or the product of its earlier exchanges, and the other a co-reactant, etchant, by-product or radical that it may meet. Such reactions run where doses overlap, and are only analogues of those on a surface. The reaction was listed by rule, so the same pair may react faster in another way, and its molecules may never have been made. Each is taken as a monomer, though some, such as BH3 and many of Al's, dimerise. Formulas show which atoms are joined, and no multiple bonds.", "method": {"program": "PySCF 2.15.1, in Gaussian basis sets with density fitting. Elements beyond Kr have scalar-relativistic core potentials, and lighter ones no relativity.", "search": "The learned potential OrbMol-v2 searched each molecule's shapes, conformers and spins. It sought the path from random guesses with the bonds half made, and by drawing the free molecules together, and followed each saddle down on both sides. Isomers of one complex are taken to interconvert freely.", "structures": "The lowest few forms of each molecule and the lowest path's saddles were relaxed in ωB97X-D3(BJ), in def2-TZVP with def2-SVP on C and H. So were that path's intermediates, and the reactants' complex and the deepest one where the potential binds them by over 34 kJ/mol, in one whole spin. That functional also gave the harmonic vibrations (by finite differences), the dipoles, the Mayer bond orders and the Hirshfeld charges, whose free atoms are spherical, spin-restricted Hartree–Fock ones.", "energies": "Single points on those structures in def2-TZVPD, with no counterpoise correction. ωB97M-V is the main method, and each molecule has the spin that is lowest in it. Open shells are unrestricted, and so is a singlet saddle, pair's complex or molecule with a partly filled d shell, where ωB97X-D3(BJ) finds that lower. Those states were tested for stability only in that functional, from which the others start. The d⁰ molecules of Cr, Ru and Os were tested too, unless a doubt says otherwise, but are taken as open shells only where all four functionals prefer that by 8 kJ/mol or more, since exact exchange favours it. Other singlet molecules are restricted and untested. r²SCAN has no exact exchange, and usually puts barriers too low. Spin–orbit coupling is left out, but for the levels of free O, OH and halogen atoms, which are from separate first-order PBE0 runs in our DFT code.", "CCSD(T)": "On restricted Hartree–Fock orbitals with a frozen core, in def2-TZVPP, plus MP2's change on going to def2-QZVPP. It isn't extrapolated to a complete basis. Transition metals' outer s and p shells, and the d shells of Ga to Br and In to I, are correlated in these valence bases with no counterpoise correction, which overbinds their saddles and complexes (by up to 26 kJ/mol, or 39%, in a few tests in MP2).", "thermal_terms": "Ideal gases at 1 bar, of rigid rotors with unscaled harmonic vibrations, each in one conformer. The entropy of modes under about 100 cm⁻¹ is damped by Grimme's formula. All the methods share these terms.", "rates": "Transition-state theory from the free reactants over each saddle, with Eckart's tunnelling. That is in series with their meeting, as hard spheres 5 Å across, and with the products' parting, by detailed balance with such a meeting (or for a single product, with its falling apart at kT/h). They're forward rates, in the limit of high pressure, with any complex in a steady state. An error of 10 kJ/mol changes one eightfold at 300 °C. The shared entropies' error can be tenfold too, and isn't in the spread."}, "known_errors": ["Against measurements on small molecules, ωB97M-V missed three of our five marks. Its reaction enthalpies are off by 7 kJ/mol on average (8%) in 27 cases with no transition metal, which passed, and by 20 (24%) in 14 with one, which missed. Its 16 rates of abstraction are off threefold on average, which passed. Its 12 other rates are off twentyfold, and their changes between like cases by 106%, which missed. The worst are its only two of transition metals: Ti(NMe2)4 with NH3 is ten million times too slow, for no known reason, and Fe(CO)4 with H2, which changes spin, 20,000 times too fast. Its 20 activation energies are off by 7 kJ/mol (42%), which missed. In that order CCSD(T), which lacks that Ti case, is off by 6%, 16%, elevenfold, eightfold and 21%. Four more cases have no calculated rate. Nearly all the rates are of silanes and germanes, and none is of Mo, W, Ru, Rh or Ir, nor of an exchange between centres, a silylation, an addition to an oxo or a transfer of O.", "In 47 random cases with a rate, most of them small, a separate search from other random starts gave one over ten times higher in 1 (2%), by 300,000 times, and over ten times lower in 2.", "DFT refines only the potential's lowest saddle for a stage, unless that fails. "], "molecules": {"NbI5": {"spin": "singlet", "reacting_bonds": ["Nb–I 2.60 Å, order 1.27"], "charges_e": ["Nb +0.46"], "dipole_D": 0.14, "symmetry_number": 6}, "AlH(CH3)2": {"spin": "singlet", "reacting_bonds": ["Al–H 1.59 Å, order 0.94"], "charges_e": ["Al +0.55"], "dipole_D": 0.75, "symmetry_number": 2}, "NbHI4": {"spin": "singlet", "reacting_bonds": ["Nb–H 1.69 Å, order 0.92"], "charges_e": ["Nb +0.45"], "dipole_D": 0.61, "symmetry_number": 2}, "Al(CH3)2I": {"spin": "singlet", "reacting_bonds": ["Al–I 2.47 Å, order 1.13"], "charges_e": ["Al +0.53"], "dipole_D": 2.25, "symmetry_number": 2}}, "reaction_enthalpy_at_298_K_kJ_mol": {"ωB97M-V": -91.5, "PW6B95-D3(BJ)": -68.0, "PBE0-D3(BJ)": -78.1, "r²SCAN-D4": -77.7, "CCSD(T)": -76.0, "range": "23.5 kJ/mol, 30% of their mean size", "signs": "agree"}, "of_which_zero_point_kJ_mol": 5.8, "reaction_entropy_at_298_K_J_mol_K": 10.3, "ωB97M-V_reaction_free_energy_at_1_bar_kJ_mol": {"100 °C": -95.6, "200 °C": -96.9, "300 °C": -98.3, "400 °C": -99.6}, "paths": [{"whole_spin": "singlet", "tries": 64, "path": "The lowest found. A lower one may exist.", "stages": [{"no_barrier": "On the potential the free reactants can fall together into an intermediate with both the old and the new bonds with no barrier. ωB97X-D3(BJ) single points at 25 places on that approach, from +10 to -164 kJ/mol over those molecules in their lowest spins, show none over 4 kJ/mol, though one between two of them wouldn't show, and that functional and basis tend to bind more than ωB97M-V does."}, {"saddle_between": "an intermediate with both the old and the new bonds and the products' complex, by descents in DFT", "imaginary_mode_cm-1": "79i", "enthalpy_over_the_free_reactants_at_298_K_kJ_mol": {"ωB97M-V": -126.4, "PW6B95-D3(BJ)": -129.0, "PBE0-D3(BJ)": -128.2, "r²SCAN-D4": -109.7, "range": "19.3 kJ/mol, 16% of their mean size", "signs": "agree"}, "of_which_zero_point_kJ_mol": 10.8, "entropy_at_298_K_J_mol_K": -194.6, "parting": ["Nb–I 2.94 Å, order 0.67", "Al–H 1.88 Å, order 0.19"], "forming": ["Nb–H 1.74 Å, order 0.69", "Al–I 2.57 Å, order 0.70"], "other_bonds_between_the_two": ["Nb–Al 3.27 Å, order 0.19", "I–Al 3.12 Å, order 0.19"], "charge_on_the_first_reactants_atoms_e": 0.08, "structure_Å": "Nb 0.00 0.00 0.00; I -0.11 0.26 -2.60; I -1.96 2.19 0.18; I 1.53 1.94 0.84; I 1.75 -1.91 -0.12; I -1.07 -1.04 2.21; Al -3.27 -0.03 0.24; C -4.39 -0.11 1.83; H -4.57 -1.15 2.14; H -5.37 0.33 1.59; H -3.97 0.44 2.68; C -3.90 -0.72 -1.47; H -3.80 -1.82 -1.51; H -4.98 -0.49 -1.59; H -3.36 -0.30 -2.33; H -1.59 -0.51 -0.47"}], "lowest_complexes_found": [{"what": "the products' complex", "enthalpy_over_the_free_reactants_at_298_K_kJ_mol": {"ωB97M-V": -150.8, "PW6B95-D3(BJ)": -141.2, "PBE0-D3(BJ)": -146.0, "r²SCAN-D4": -121.4, "range": "29.4 kJ/mol, 21% of their mean size", "signs": "agree"}, "entropy_at_298_K_J_mol_K": -183.7, "parting": ["Nb–I 2.81 Å, order 0.81", "Al–H 2.82 Å, order 0.00"], "forming": ["Nb–H 1.69 Å, order 0.86", "Al–I 2.64 Å, order 0.61"], "other_bonds_between_the_two": ["I–Al 2.64 Å, order 0.61"], "charge_on_the_first_reactants_atoms_e": 0.07}, {"what": "an intermediate with both the old and the new bonds", "enthalpy_over_the_free_reactants_at_298_K_kJ_mol": {"ωB97M-V": -140.1, "PW6B95-D3(BJ)": -148.1, "PBE0-D3(BJ)": -143.9, "r²SCAN-D4": -128.8, "range": "19.3 kJ/mol, 14% of their mean size", "signs": "agree"}, "entropy_at_298_K_J_mol_K": -186.0, "parting": ["Nb–I 2.89 Å, order 0.72", "Al–H 1.73 Å, order 0.32"], "forming": ["Nb–H 1.83 Å, order 0.55", "Al–I 2.60 Å, order 0.62"], "other_bonds_between_the_two": ["Nb–Al 3.18 Å, order 0.21"], "charge_on_the_first_reactants_atoms_e": 0.11}, {"what": "the reactants' complex", "enthalpy_over_the_free_reactants_at_298_K_kJ_mol": {"ωB97M-V": -32.9, "PW6B95-D3(BJ)": -39.1, "PBE0-D3(BJ)": -37.3, "r²SCAN-D4": -29.7, "range": "9.4 kJ/mol, 27% of their mean size", "signs": "agree"}, "entropy_at_298_K_J_mol_K": -164.1, "parting": ["Nb–I 2.73 Å, order 0.99", "Al–H 1.60 Å, order 0.91"], "forming": ["Nb–H 3.73 Å, order 0.02", "Al–I 2.84 Å, order 0.34"], "charge_on_the_first_reactants_atoms_e": 0.3}]}], "rates": {"°C": [100, 200, 300, 400], "log10_rate_constant_cm3_per_molecule_and_s": {"ωB97M-V": [-9.5, -9.5, -9.4, -9.4], "PW6B95-D3(BJ)": [-9.5, -9.5, -9.4, -9.4], "PBE0-D3(BJ)": [-9.5, -9.5, -9.4, -9.4], "r²SCAN-D4": [-9.5, -9.5, -9.4, -9.4], "range": [0.0, 0.0, 0.0, 0.0]}, "ωB97M-V_log10_chance_per_collision": [0.0, 0.0, 0.0, 0.0], "ωB97M-V_limited_at_300_°C_by": "the reactants' meeting, so this is only a ceiling, and the need to line up can make the real rate far lower", "ωB97M-V_tunnelling_factor_at_the_highest_saddle": [1.0, 1.0, 1.0, 1.0]}, "doubts": ["Some of these results are doubtful; see the notes after them."], "notes_on_the_results": {"doubts": ["Its highest saddle lies below the free reactants in electronic energy, where transition-state theory overstates the rate."]}, "run_times": ["search over shapes, conformers and spins, with the learned potential OrbMol-v2, 4 runs (6 to 10 atoms): 15 to 20 s each on 4 vCPUs (AMD EPYC).", "ωB97X-D3(BJ) relaxations and vibrations, and single points in four functionals, in PySCF, 2 runs (6 atoms): 525 to 2,190 s each on 8 vCPUs (AMD EPYC).", "ωB97X-D3(BJ) relaxations and vibrations, and single points in four functionals, in PySCF, 2 runs (10 atoms): 106 to 277 s each on 4 vCPUs (AMD EPYC).", "search for a reaction's path, with the learned potential OrbMol-v2 (16 atoms): 307 s on 16 vCPUs (AMD EPYC).", "ωB97X-D3(BJ) single points along a path, in PySCF (16 atoms): 1,235 s on 16 vCPUs (AMD EPYC).", "ωB97X-D3(BJ) saddle search and vibrations, and single points in four functionals, in PySCF (16 atoms): 9,247 s on 16 vCPUs (AMD EPYC).", "ωB97X-D3(BJ) relaxation of a complex, its vibrations, and single points in four functionals, in PySCF, 3 runs (16 atoms): 3,141 to 6,710 s each on 16 vCPUs (AMD EPYC, Intel Xeon).", "CCSD(T) in a triple-zeta basis, and MP2 in that and a quadruple-zeta one, in PySCF (6 atoms): 2,899 s on 32 vCPUs (AMD EPYC).", "CCSD(T) in a triple-zeta basis, and MP2 in that and a quadruple-zeta one, in PySCF (10 atoms): 158 s on 4 vCPUs (AMD EPYC).", "CCSD(T) in a triple-zeta basis, and MP2 in that and a quadruple-zeta one, in PySCF (6 atoms): 1,899 s on 16 vCPUs (Intel Xeon).", "CCSD(T) in a triple-zeta basis, and MP2 in that and a quadruple-zeta one, in PySCF (10 atoms): 258 s on 8 vCPUs (AMD EPYC)."]}